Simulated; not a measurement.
{"subject": "Diffusion of Al along the Σ5 (310)[001] symmetric tilt boundary of Rh (fcc)", "series": ["Solutes and the host's own atoms diffusing along the Σ5 (310)[001] symmetric tilt boundary of Rh (fcc), in which the moving element changes", "Diffusion of Al along grain boundaries of Rh (fcc), in which the boundary changes", "Diffusion of Al along the Σ5 (310)[001] symmetric tilt boundary of metals, in which the host changes"], "method": "Plane-wave PAW r²SCAN, at a cutoff of 450 eV, with no spin–orbit coupling, zero-point energy, tunnelling or entropy. The periodic cell has 152 sites and one defect, 9.7 Å from its images. Its size is fixed, as are the atoms at its second boundary, 11.8 Å away. The perfect crystal's cell has 108 sites, and meshes that are about as dense. A learned potential proposed the defect's forms and the hops between them, some of several atoms at once, within about 4.5 Å of the boundary. An optimiser of ours then relaxed on r²SCAN's forces the forms that might be lowest, and the forms and saddles of the lowest routes, aiming at 0.03 eV/Å, on 4 k-points and with a Gaussian smearing of 0.25 eV. Those runs had no spin. It passed by those of the host's hops that the potential, corrected by the case's DFT results, put about 0.3 eV or more under their route's top. Hops in which atoms pass from site to site in a ring round the cell were left out. Each relaxed hop was traced from end to end, in steps that move no atom by more than about 1 Å, so a short one may have no points but its ends and its top. No frequencies were calculated. Each energy is a single point on 28 k-points, with a search for lower electronic states, extrapolated from a smearing of 0.15 eV. There the program solves a few k-points and interpolates to the rest, and the search's trials take a coarser mesh. The other methods are such single points on r²SCAN's deciding structures, on 28 k-points, scaled to their own volume of Rh: PBEsol (360 eV, lengths × 0.9943) and RPBE (360 eV, lengths × 1.0142). Lengths, charges and moments are r²SCAN's. A route is a chain of hops that carries Al on without end, at least partly along the named direction, and its migration barrier is its highest point over that defect's lowest form. A guest and its vacancy or extra atom travel together, within about half the cell's width, so routes on which they part are left out. Each activation energy counts from the lowest state in its own cell, so where the boundary binds the mover it can have a higher one than the crystal and still carry more. An activation energy adds the cost of forming that defect from the lowest state of Al in the same cell, with the host's atoms taken from or given to the perfect crystal.", "known_errors": "In random cases without a gap, a second search, twice as hard and on another potential, changed the easiest direction's value by 0.03 eV on average (2% of the mean value), and by over 0.1 eV in 4 of 32, and the other direction's by 0.02 eV on average (1% of the mean value), and by over 0.1 eV in 3 of 32. In tests, mostly of metals' grain boundaries, a new search in a cell of about twice the area changed the easiest direction's value by 0.15 eV on average (8% of the mean value), and by over 0.1 eV in 7 of 12, and the other direction's by 0.13 eV on average (6% of the mean value), and by over 0.1 eV in 3 of 11. One ordered boundary or interface at 0 K isn't a real one, which is more disordered and has many routes.", "lab_check": "This sort missed its lab check, of activation energies in metals. Differences between guests in one metal were off by 0.41 eV, or 148% of their measured size. Differences between metals' self-diffusion were off by 0.50 eV, or 54% of their measured size. Most guests' measurements are of the triple product, which includes segregation, and were compared with the route's top over the guest in the perfect crystal. The median of three of our higher-energy boundaries stood for a polycrystal. Each was taken in its easiest direction, though a real polycrystal needs the harder ones too.", "clean_boundary": {"method": "r²SCAN", "crystal": "fcc", "sigma": 5, "disorientation_deg": 36.87, "energy_J_m2": 1.458, "excess_volume_A": 0.35, "work_of_separation_J_m2": 4.14, "roomiest_hole_radius_A": 2.08, "roomiest_hole_radius_in_the_bulk_A": 1.9, "repeat_in_coincidence_cells": 1, "found_by": "A search of 3,467 trials on interatomic potentials, ranked by the learned PET-MAD, varied the grains' slide, the boundary's number of atoms and its repeat, at the crystal's composition. r²SCAN relaxed the lowest candidates, and this is the lowest of those that ended soundly, or the simplest that ties with it."}, "in_the_perfect_crystal": [{"defect": "Al on a site", "searched": {"PET-MAD": {"starts": 5, "forms": 1}, "r²SCAN": {"forms": 1}}, "forms": [{"form": "A", "Al": {"neighbours_A": {"Rh": [2.68, 2.68, 2.68, 2.68, 2.68, 2.68, 2.68, 2.68, 2.68, 2.68, 2.68, 2.68]}, "next_atom_beyond_those_A": 3.79, "Voronoi_volume_A3": 13.6, "from_the_nearest_Rh_site_A": 0.0, "Bader_charge_e": 2.12}, "over_the_lowest_form_eV": {"r²SCAN": 0.0}}], "lowest_form_over_the_lowest_state_of_Al_here_eV": {"r²SCAN": 0.0, "PBEsol": 0.0, "RPBE": 0.0}}, {"defect": "Al in place of Rh, with one Rh vacancy", "searched": {"PET-MAD": {"starts": 20, "forms": 4, "paths": 9}, "r²SCAN": {"forms": 3, "paths": 2}}, "forms": [{"form": "A", "Al": {"neighbours_A": {"Rh": [2.66, 2.66, 2.66, 2.66, 2.68, 2.68, 2.68, 2.69, 2.69, 2.7, 2.7, 2.74]}, "next_atom_beyond_those_A": 3.76, "Voronoi_volume_A3": 13.7, "from_the_nearest_Rh_site_A": 0.05, "Bader_charge_e": 2.12}, "emptiest_Rh_site_before_it_was_emptied": {"neighbours_A": {"Rh": [2.69, 2.69, 2.69, 2.69, 2.69, 2.69, 2.69, 2.69, 2.69, 2.69, 2.69, 2.69]}, "next_atom_beyond_those_A": 3.8, "Voronoi_volume_A3": 13.7}, "nearest_atom_to_that_site_now_A": 2.64, "Al_to_that_A": 5.33, "over_the_lowest_form_eV": {"r²SCAN": 0.0}}, {"form": "B", "Al": {"neighbours_A": {"Rh": [2.63, 2.63, 2.63, 2.64, 2.67, 2.67, 2.71, 2.71, 2.71, 2.71, 2.74]}, "next_atom_beyond_those_A": 3.72, "Voronoi_volume_A3": 14.6, "from_the_nearest_Rh_site_A": 0.06, "Bader_charge_e": 2.07}, "emptiest_Rh_site_before_it_was_emptied": {"neighbours_A": {"Rh": [2.69, 2.69, 2.69, 2.69, 2.69, 2.69, 2.69, 2.69, 2.69, 2.69, 2.69, 2.69]}, "next_atom_beyond_those_A": 3.8, "Voronoi_volume_A3": 13.7}, "nearest_atom_to_that_site_now_A": 2.62, "Al_to_that_A": 2.62, "over_the_lowest_form_eV": {"r²SCAN": 0.07}}], "lowest_form_over_the_lowest_state_of_Al_here_eV": {"r²SCAN": 1.77, "PBEsol": 2.0, "RPBE": 1.66}, "main_hops": [{"hop": 1, "between_forms": ["B", "B"], "atoms_that_move_A": [["Al", 2.56]], "Al_at_the_top": {"neighbours_A": {"Rh": [2.4, 2.4, 2.4, 2.4]}, "next_atom_beyond_those_A": 2.94, "Voronoi_volume_A3": 16.8, "Bader_charge_e": 2.07}, "top_over_its_two_ends_eV": {"r²SCAN": [0.75, 0.75]}, "top_over_the_lowest_form_eV": {"r²SCAN": 0.82}}, {"hop": 2, "between_forms": ["B", "B"], "atoms_that_move_A": [["Rh", 2.62]], "Rh_at_the_top": {"neighbours_A": {"Al": [2.39], "Rh": [2.44, 2.48, 2.57, 2.79, 2.8, 3.04, 3.04]}, "next_atom_beyond_those_A": 3.39, "Voronoi_volume_A3": 17.2, "Bader_charge_e": -0.33}, "top_over_its_two_ends_eV": {"r²SCAN": [1.63, 1.63]}, "top_over_the_lowest_form_eV": {"r²SCAN": 1.7}}], "lowest_route_in_any_direction": {"hops_in_a_repeat": 4, "repeat_A": 2.69, "highest_hop": 2, "migration_barrier_eV": {"r²SCAN": 1.7, "PBEsol": 1.81, "RPBE": 1.55}}}, {"defect": "Al as an interstitial, or on a site beside an interstitial Rh atom", "not_calculated": "The learned potential put this defect's forms, and any routes that it found, over 1 eV above another's."}], "at_the_boundary": [{"defect": "Al on a site", "searched": {"PET-MAD": {"starts": 23, "forms": 7}, "r²SCAN": {"forms": 4}}, "forms": [{"form": "A", "Al": {"height_A": 1.85, "neighbours_A": {"Rh": [2.42, 2.55, 2.56, 2.56, 2.58, 2.59, 2.68, 2.68, 2.74, 2.75]}, "next_atom_beyond_those_A": 3.6, "Voronoi_volume_A3": 13.9, "from_the_nearest_Rh_site_A": 0.09, "Bader_charge_e": 2.11}, "over_the_lowest_form_eV": {"r²SCAN": 0.0}}], "lowest_form_over_the_lowest_state_of_Al_here_eV": {"r²SCAN": 0.0, "PBEsol": 0.0, "RPBE": 0.0}}, {"defect": "Al in place of Rh, with one Rh vacancy", "searched": {"PET-MAD": {"starts": 167, "forms": 141, "paths": 379}, "r²SCAN": {"forms": 22, "paths": 16, "further_tops_looked_at": 11}}, "forms": [{"form": "A", "Al": {"height_A": 1.84, "neighbours_A": {"Rh": [2.42, 2.54, 2.55, 2.56, 2.56, 2.6, 2.68, 2.7, 2.73, 2.75]}, "next_atom_beyond_those_A": 3.59, "Voronoi_volume_A3": 13.8, "from_the_nearest_Rh_site_A": 0.08, "Bader_charge_e": 2.12}, "emptiest_Rh_site_before_it_was_emptied": {"height_A": 1.77, "neighbours_A": {"Rh": [2.45, 2.6, 2.63, 2.63, 2.64, 2.64, 2.67, 2.67, 2.72, 2.72]}, "next_atom_beyond_those_A": 3.56, "Voronoi_volume_A3": 14.3}, "nearest_atom_to_that_site_now_A": 2.16, "Al_to_that_A": 6.04, "over_the_lowest_form_eV": {"r²SCAN": 0.0}}, {"form": "B", "Al": {"height_A": 1.84, "neighbours_A": {"Rh": [2.41, 2.55, 2.55, 2.56, 2.58, 2.58, 2.68, 2.68, 2.77, 2.8]}, "next_atom_beyond_those_A": 3.59, "Voronoi_volume_A3": 13.9, "from_the_nearest_Rh_site_A": 0.1, "Bader_charge_e": 2.11}, "emptiest_Rh_site_before_it_was_emptied": {"height_A": 1.77, "neighbours_A": {"Rh": [2.45, 2.6, 2.63, 2.63, 2.64, 2.64, 2.67, 2.67, 2.72, 2.72]}, "next_atom_beyond_those_A": 3.56, "Voronoi_volume_A3": 14.3}, "nearest_atom_to_that_site_now_A": 2.17, "Al_to_that_A": 3.81, "over_the_lowest_form_eV": {"r²SCAN": 0.03}}, {"form": "C", "Al": {"height_A": 1.79, "neighbours_A": {"Rh": [2.42, 2.57, 2.6, 2.6, 2.6, 2.6, 2.67, 2.7, 2.76, 2.77]}, "next_atom_beyond_those_A": 3.58, "Voronoi_volume_A3": 14.1, "from_the_nearest_Rh_site_A": 0.07, "Bader_charge_e": 2.08}, "emptiest_Rh_site_before_it_was_emptied": {"height_A": 1.77, "neighbours_A": {"Rh": [2.45, 2.6, 2.63, 2.63, 2.64, 2.64, 2.67, 2.67, 2.72, 2.72]}, "next_atom_beyond_those_A": 3.56, "Voronoi_volume_A3": 14.3}, "nearest_atom_to_that_site_now_A": 2.21, "Al_to_that_A": 4.61, "over_the_lowest_form_eV": {"r²SCAN": 0.07}}, {"form": "D", "Al": {"height_A": 0.61, "neighbours_A": {"Rh": [2.4, 2.51, 2.53, 2.56, 2.58, 2.63, 2.67, 2.68, 2.71]}, "next_atom_beyond_those_A": 3.18, "Voronoi_volume_A3": 13.6, "from_the_nearest_Rh_site_A": 0.05, "Bader_charge_e": 2.03}, "emptiest_Rh_site_before_it_was_emptied": {"height_A": 0.58, "neighbours_A": {"Rh": [2.45, 2.59, 2.59, 2.6, 2.61, 2.7, 2.7, 2.72, 2.72]}, "next_atom_beyond_those_A": 3.22, "Voronoi_volume_A3": 14.4}, "nearest_atom_to_that_site_now_A": 2.23, "Al_to_that_A": 4.97, "over_the_lowest_form_eV": {"r²SCAN": 0.23}}, {"form": "E", "Al": {"height_A": 0.63, "neighbours_A": {"Rh": [2.58, 2.61, 2.61, 2.77, 2.79, 2.81, 2.88, 2.95, 2.98, 3.0, 3.12, 3.16]}, "next_atom_beyond_those_A": 3.49, "Voronoi_volume_A3": 16.6, "from_the_nearest_Rh_site_A": 0.43, "Bader_charge_e": 1.86}, "emptiest_Rh_site_before_it_was_emptied": {"height_A": 0.58, "neighbours_A": {"Rh": [2.45, 2.59, 2.59, 2.6, 2.61, 2.7, 2.7, 2.72, 2.72]}, "next_atom_beyond_those_A": 3.22, "Voronoi_volume_A3": 14.4}, "nearest_atom_to_that_site_now_A": 2.2, "Al_to_that_A": 2.32, "over_the_lowest_form_eV": {"r²SCAN": 0.35}}, {"form": "F", "Al": {"height_A": 1.11, "neighbours_A": {"Rh": [2.37, 2.41, 2.47, 2.53, 2.53, 2.56, 2.89, 2.89]}, "next_atom_beyond_those_A": 3.36, "Voronoi_volume_A3": 15.4, "from_the_nearest_Rh_site_A": 1.69, "Bader_charge_e": 2.06}, "emptiest_Rh_site_before_it_was_emptied": {"height_A": 1.77, "neighbours_A": {"Rh": [2.45, 2.6, 2.63, 2.63, 2.64, 2.64, 2.67, 2.67, 2.72, 2.72]}, "next_atom_beyond_those_A": 3.56, "Voronoi_volume_A3": 14.3}, "nearest_atom_to_that_site_now_A": 2.02, "Al_to_that_A": 2.02, "host_atoms_well_off_their_sites": 1, "over_the_lowest_form_eV": {"r²SCAN": 0.65}}], "lowest_form_over_the_lowest_state_of_Al_here_eV": {"r²SCAN": 1.3, "PBEsol": 1.44, "RPBE": 1.2}, "main_hops": [{"hop": 1, "between_forms": ["one that isn't listed", "A"], "atoms_that_move_A": [["Rh", 2.3]], "Rh_at_the_top": {"height_A": 1.11, "neighbours_A": {"Rh": [2.44, 2.44, 2.45]}, "next_atom_beyond_those_A": 2.81, "Voronoi_volume_A3": 17.4, "Bader_charge_e": 0.03}, "top_over_the_lowest_form_eV": {"r²SCAN": 0.81}}, {"hop": 2, "between_forms": ["A", "one that isn't listed"], "atoms_that_move_A": [["Rh", 2.64]], "Rh_at_the_top": {"height_A": 1.58, "neighbours_A": {"Rh": [2.43, 2.49, 2.52, 2.63, 2.67, 2.77, 2.82, 3.06]}, "next_atom_beyond_those_A": 3.21, "Voronoi_volume_A3": 16.8, "Bader_charge_e": 0.03}, "top_over_the_lowest_form_eV": {"r²SCAN": 0.86}}, {"hop": 3, "between_forms": ["one that isn't listed", "one that isn't listed"], "atoms_that_move_A": [["Al", 2.73]], "Al_at_the_top": {"height_A": 1.42, "neighbours_A": {"Rh": [2.31, 2.37, 2.5, 2.65, 2.7, 2.86]}, "next_atom_beyond_those_A": 2.94, "Voronoi_volume_A3": 17.2, "Bader_charge_e": 1.99}, "top_over_the_lowest_form_eV": {"r²SCAN": 0.87}}, {"hop": 4, "between_forms": ["B", "F"], "atoms_that_move_A": [["Al", 2.05], ["Rh", 0.82]], "Al_at_the_top": {"height_A": 1.39, "neighbours_A": {"Rh": [2.34, 2.38, 2.4, 2.48, 2.65, 2.77, 2.88]}, "next_atom_beyond_those_A": 3.18, "Voronoi_volume_A3": 15.7, "Bader_charge_e": 2.03}, "top_over_its_two_ends_eV": {"r²SCAN": [0.85, 0.23]}, "top_over_the_lowest_form_eV": {"r²SCAN": 0.87}}, {"hop": 5, "between_forms": ["one that isn't listed", "one that isn't listed"], "atoms_that_move_A": [["Rh", 2.17]], "Rh_at_the_top": {"height_A": 0.57, "neighbours_A": {"Rh": [2.43, 2.51, 2.52, 2.67, 2.7, 2.76]}, "next_atom_beyond_those_A": 3.12, "Voronoi_volume_A3": 17.9, "Bader_charge_e": 0.01}, "top_over_the_lowest_form_eV": {"r²SCAN": 0.88}}, {"hop": 6, "between_forms": ["D", "E"], "atoms_that_move_A": [["Rh", 2.51], ["Al", 2.32]], "Al_at_the_top": {"height_A": 0.09, "neighbours_A": {"Rh": [2.4, 2.48, 2.52, 2.58, 2.62, 2.67, 2.89, 3.0, 3.05]}, "next_atom_beyond_those_A": 3.48, "Voronoi_volume_A3": 15.8, "Bader_charge_e": 2.03}, "top_over_its_two_ends_eV": {"r²SCAN": [0.71, 0.58]}, "top_over_the_lowest_form_eV": {"r²SCAN": 0.93}}], "lowest_route_along_[001]": {"hops_in_a_repeat": 12, "repeat_A": {"[001]": 3.8, "[1-30]": 0.0}, "highest_hop": 4, "migration_barrier_eV": {"r²SCAN": 0.87, "PBEsol": 0.96, "RPBE": 0.82}}, "lowest_route_along_[1-30]": {"hops_in_a_repeat": 32, "repeat_A": {"[001]": 0.0, "[1-30]": 6.01}, "highest_hop": 6, "migration_barrier_eV": {"r²SCAN": 0.93, "PBEsol": 0.96, "RPBE": 0.83}}}, {"defect": "Al as an interstitial, or on a site beside an interstitial Rh atom", "searched": {"PET-MAD": {"starts": 146, "forms": 46, "paths": 612}, "r²SCAN": {"forms": 8, "paths": 7, "further_tops_looked_at": 10}}, "forms": [{"form": "A", "Al": {"height_A": 0.79, "neighbours_A": {"Rh": [2.37, 2.37, 2.41, 2.44, 2.47, 2.5, 2.5, 2.72]}, "next_atom_beyond_those_A": 3.0, "Voronoi_volume_A3": 12.6, "from_the_nearest_Rh_site_A": 1.74, "Bader_charge_e": 2.16}, "host_atoms_well_off_their_sites": 1, "over_the_lowest_form_eV": {"r²SCAN": 0.0}}, {"form": "B", "Al": {"height_A": 1.86, "neighbours_A": {"Rh": [2.39, 2.4, 2.5, 2.5, 2.56, 2.56, 2.58, 2.64, 2.82, 3.09]}, "next_atom_beyond_those_A": 3.43, "Voronoi_volume_A3": 13.4, "from_the_nearest_Rh_site_A": 0.37, "Bader_charge_e": 2.15}, "Rh_atom_farthest_off_a_site": {"height_A": 0.89, "neighbours_A": {"Al": [2.39], "Rh": [2.45, 2.48, 2.5, 2.51, 2.54, 2.62, 2.64, 2.79, 2.97]}, "next_atom_beyond_those_A": 3.38, "Voronoi_volume_A3": 13.0, "from_the_nearest_Rh_site_A": 1.76}, "Al_to_that_A": 2.39, "host_atoms_well_off_their_sites": 2, "over_the_lowest_form_eV": {"r²SCAN": 0.38}}, {"form": "C", "Al": {"height_A": 1.74, "neighbours_A": {"Rh": [2.49, 2.54, 2.66, 2.66, 2.66, 2.66, 2.68, 2.68, 2.68, 2.69]}, "next_atom_beyond_those_A": 3.56, "Voronoi_volume_A3": 14.4, "from_the_nearest_Rh_site_A": 0.04, "Bader_charge_e": 2.08}, "Rh_atom_farthest_off_a_site": {"height_A": 1.2, "neighbours_A": {"Rh": [2.45, 2.49, 2.51, 2.53, 2.62, 2.63, 2.74, 2.81, 2.85]}, "next_atom_beyond_those_A": 3.1, "Voronoi_volume_A3": 14.5, "from_the_nearest_Rh_site_A": 1.46}, "Al_to_that_A": 4.56, "host_atoms_well_off_their_sites": 4, "over_the_lowest_form_eV": {"r²SCAN": 0.59}}, {"form": "D", "Al": {"height_A": 0.14, "neighbours_A": {"Rh": [2.44, 2.46, 2.48, 2.65, 2.66, 2.77, 2.78, 2.78, 2.78, 2.81]}, "next_atom_beyond_those_A": 3.15, "Voronoi_volume_A3": 14.4, "from_the_nearest_Rh_site_A": 1.08, "Bader_charge_e": 2.07}, "Rh_atom_farthest_off_a_site": {"height_A": 1.15, "neighbours_A": {"Al": [2.44], "Rh": [2.45, 2.51, 2.55, 2.6, 2.68, 2.73, 2.81, 2.85, 2.95]}, "next_atom_beyond_those_A": 3.37, "Voronoi_volume_A3": 14.3, "from_the_nearest_Rh_site_A": 1.57}, "Al_to_that_A": 2.44, "host_atoms_well_off_their_sites": 3, "over_the_lowest_form_eV": {"r²SCAN": 0.64}}, {"form": "E", "Al": {"height_A": 1.06, "neighbours_A": {"Rh": [2.56, 2.59, 2.68, 2.7, 2.7, 2.71, 2.72, 2.72, 2.72, 2.77]}, "next_atom_beyond_those_A": 3.44, "Voronoi_volume_A3": 15.3, "from_the_nearest_Rh_site_A": 0.07, "Bader_charge_e": 1.99}, "Rh_atom_farthest_off_a_site": {"height_A": 0.81, "neighbours_A": {"Rh": [2.42, 2.43, 2.46, 2.5, 2.5, 2.56, 2.57, 2.71, 2.91, 2.94]}, "next_atom_beyond_those_A": 3.3, "Voronoi_volume_A3": 13.1, "from_the_nearest_Rh_site_A": 1.76}, "Al_to_that_A": 4.43, "host_atoms_well_off_their_sites": 2, "over_the_lowest_form_eV": {"r²SCAN": 0.92}}], "lowest_form_over_the_lowest_state_of_Al_here_eV": {"r²SCAN": 0.57, "PBEsol": 0.63, "RPBE": 0.53}, "main_hops": [{"hop": 1, "between_forms": ["C", "B"], "atoms_that_move_A": [["Rh", 1.79], ["Rh", 1.65], ["Rh", 1.42], ["Rh", 1.22], ["Rh", 1.15]], "Rh_at_the_top": {"height_A": 1.07, "neighbours_A": {"Rh": [2.63, 2.66, 2.7, 2.7, 2.72, 2.72, 2.72, 2.74, 2.74, 2.76], "Al": [2.65]}, "next_atom_beyond_those_A": 3.52, "Voronoi_volume_A3": 14.8, "Bader_charge_e": -0.18}, "top_over_its_two_ends_eV": {"r²SCAN": [0.22, 0.42]}, "top_over_the_lowest_form_eV": {"r²SCAN": 0.81}}, {"hop": 2, "between_forms": ["E", "one that isn't listed"], "atoms_that_move_A": [["Rh", 2.18], ["Rh", 2.06], ["Rh", 1.09], ["Rh", 0.95]], "Rh_at_the_top": {"height_A": 1.74, "neighbours_A": {"Rh": [2.45, 2.45, 2.47, 2.52, 2.56, 2.62, 2.63, 2.78, 2.97]}, "next_atom_beyond_those_A": 3.28, "Voronoi_volume_A3": 14.2, "Bader_charge_e": 0.01}, "top_over_the_lowest_form_eV": {"r²SCAN": 1.01}}, {"hop": 3, "between_forms": ["D", "E"], "atoms_that_move_A": [["Rh", 1.59], ["Rh", 1.5], ["Al", 1.15], ["Rh", 1.13], ["Rh", 1.07]], "Al_at_the_top": {"height_A": 1.02, "neighbours_A": {"Rh": [2.57, 2.6, 2.62, 2.63, 2.66, 2.7, 2.7, 2.71, 2.74, 2.79]}, "next_atom_beyond_those_A": 3.4, "Voronoi_volume_A3": 15.0, "Bader_charge_e": 2.02}, "top_over_its_two_ends_eV": {"r²SCAN": [0.41, 0.13]}, "top_over_the_lowest_form_eV": {"r²SCAN": 1.05}}], "lowest_route_along_[001]": {"hops_in_a_repeat": 6, "repeat_A": {"[001]": 3.8, "[1-30]": 0.0}, "highest_hop": 1, "migration_barrier_eV": {"r²SCAN": 0.81, "PBEsol": 0.83, "RPBE": 0.73}}, "lowest_route_along_[1-30]": {"hops_in_a_repeat": 8, "repeat_A": {"[001]": 0.0, "[1-30]": 6.01}, "highest_hop": 3, "migration_barrier_eV": {"r²SCAN": 1.05, "PBEsol": 1.02, "RPBE": 0.93}}}], "result": {"in the perfect crystal": {"carried_in_r²SCAN_by": "Al in place of Rh, with one Rh vacancy", "activation_energy_eV": {"r²SCAN": 3.47, "PBEsol": 3.81, "RPBE": 3.21}}, "along [001]": {"carried_in_r²SCAN_by": "Al as an interstitial, or on a site beside an interstitial Rh atom", "activation_energy_eV": {"r²SCAN": 1.38, "PBEsol": 1.46, "RPBE": 1.25}}, "along [1-30]": {"carried_in_r²SCAN_by": "Al as an interstitial, or on a site beside an interstitial Rh atom", "activation_energy_eV": {"r²SCAN": 1.62, "PBEsol": 1.66, "RPBE": 1.46}}, "segregation_energy_eV_negative_if_bound": {"r²SCAN": -0.14, "PBEsol": -0.21, "RPBE": -0.16}, "easiest_top_over_the_lowest_state_in_the_perfect_crystal_eV": {"r²SCAN": 1.23, "PBEsol": 1.26, "RPBE": 1.1}, "easiest_direction_less_the_perfect_crystal_eV": {"r²SCAN": -2.09, "PBEsol": -2.35, "RPBE": -1.95}, "agreement": "The methods agree on the sign. In r²SCAN, PBEsol and RPBE the activation energy is lower along the boundary. They span 0.40 eV, or 17% of the largest.", "with_the_segregation_energy_counted": {"about": "That difference plus the segregation energy is the change in the activation energy of the flux of Al, while it's dilute and in equilibrium with the perfect crystal. A strongly bound one soon fills its sites, and then gains less.", "easiest_direction_less_the_perfect_crystal_eV": {"r²SCAN": -2.23, "PBEsol": -2.55, "RPBE": -2.11}, "agreement": "The methods agree on the sign. In r²SCAN, PBEsol and RPBE that flux has a lower activation energy along the boundary. They span 0.44 eV, or 17% of the largest."}, "log10_rates": {"about": "The common logarithm of (kT/h) exp(−E/kT), per second, with that activation energy as E. The prefactor is assumed, and entropies and correlation are left out, so it may be off by a few powers of ten.", "at_100_C": {"easiest direction": {"r²SCAN": -5.7, "PBEsol": -6.8, "RPBE": -4.0, "spread": 2.8}, "perfect crystal": {"r²SCAN": -34.0, "PBEsol": -38.6, "RPBE": -30.5, "spread": 8.1}}, "at_400_C": {"easiest direction": {"r²SCAN": 2.8, "PBEsol": 2.2, "RPBE": 3.8, "spread": 1.6}, "perfect crystal": {"r²SCAN": -12.8, "PBEsol": -15.4, "RPBE": -10.9, "spread": 4.5}}}}, "structures": {"of": "Al as an interstitial, or on a site beside an interstitial Rh atom, at the boundary, relaxed in r²SCAN", "cell_A": [[7.6012, 6.0093, 0.0], [-7.6012, 6.0093, 0.0], [0.0, 0.0, 23.541]], "boundary_at_z_A": 11.77, "symbols": "Rh Rh Rh Rh Rh Rh Rh Rh Rh Rh Rh Rh Rh Rh Rh Rh Rh Rh Rh Rh Rh Rh Rh Rh Rh Rh Rh Rh Rh Rh Rh Rh Rh Rh Rh Rh Rh Rh Rh Rh Rh Rh Rh Rh Rh Rh Rh Rh Rh Rh Rh Rh Rh Rh Rh Rh Rh Rh Rh Rh Rh Rh Rh Rh Rh Rh Rh Rh Rh Rh Rh Rh Rh Rh Rh Rh Rh Rh Rh Rh Rh Rh Rh Rh Rh Rh Rh Rh Rh Rh Rh Rh Rh Rh Rh Rh Rh Rh Rh Rh Rh Rh Rh Rh Rh Rh Rh Rh Rh Rh Rh Rh Rh Rh Rh Rh Rh Rh Rh Rh Rh Rh Rh Rh Rh Rh Rh Rh Rh Rh Rh Rh Rh Rh Rh Rh Rh Rh Rh Rh Rh Rh Rh Rh Rh Rh Rh Rh Rh Rh Rh Rh Al", "lowest_form_A": [[-1.9, 8.8, 0.58], [-3.8, 6.89, 0.99], [-1.9, 11.11, 1.77], [-1.9, 8.11, 21.77], [-3.8, 9.9, 22.55], [-1.9, 11.8, 22.96], [1.9, 2.79, 0.58], [0.0, 0.88, 0.99], [1.9, 5.11, 1.77], [1.9, 2.1, 21.77], [0.0, 3.89, 22.55], [1.9, 5.79, 22.96], [1.9, 8.8, 0.58], [0.0, 6.89, 0.99], [1.9, 11.11, 1.77], [1.9, 8.11, 21.77], [0.0, 9.9, 22.55], [1.9, 11.8, 22.96], [5.7, 8.8, 0.58], [3.8, 6.89, 0.99], [5.7, 11.11, 1.77], [5.7, 8.11, 21.77], [3.8, 9.9, 22.55], [5.7, 11.8, 22.96], [-3.8, 9.3, 2.26], [-1.9, 7.5, 2.84], [-3.8, 11.69, 3.48], [-1.9, 9.89, 4.1], [-3.8, 8.09, 4.68], [-1.91, 6.3, 5.25], [-3.8, 10.49, 5.86], [-1.92, 8.68, 6.51], [-3.8, 6.9, 7.1], [-1.9, 11.09, 7.61], [-3.8, 9.29, 8.32], [-1.93, 7.46, 8.95], [-3.8, 11.76, 9.41], [-1.67, 9.87, 9.95], [-1.77, 6.04, 11.19], [-1.8, 9.28, 12.37], [-3.81, 11.28, 12.92], [-1.91, 6.95, 13.51], [-3.8, 8.79, 14.06], [-1.9, 10.55, 14.68], [-3.8, 6.35, 15.26], [-1.91, 8.15, 15.89], [-3.8, 9.94, 16.49], [-1.9, 11.73, 17.07], [-3.8, 7.52, 17.67], [-1.9, 9.33, 18.29], [-3.8, 11.13, 18.88], [-1.9, 6.9, 19.44], [-3.8, 8.71, 20.07], [-1.9, 10.52, 20.7], [-3.8, 6.31, 21.28], [0.0, 3.3, 2.25], [1.9, 1.5, 2.84], [-0.01, 5.69, 3.47], [1.9, 3.88, 4.1], [0.01, 2.08, 4.67], [1.91, 0.29, 5.25], [-0.01, 4.48, 5.86], [1.91, 2.67, 6.51], [0.01, 0.88, 7.05], [1.9, 5.08, 7.61], [-0.05, 3.25, 8.2], [1.92, 1.45, 8.94], [-0.01, 5.7, 9.42], [1.67, 3.86, 9.95], [-0.02, 2.04, 10.77], [1.76, 0.03, 11.19], [1.8, 3.27, 12.37], [-0.01, 5.15, 12.86], [1.9, 0.94, 13.51], [-0.02, 2.73, 14.1], [1.9, 4.54, 14.68], [0.01, 0.33, 15.28], [1.91, 2.14, 15.89], [-0.01, 3.94, 16.48], [1.9, 5.72, 17.07], [0.0, 1.52, 17.67], [1.9, 3.32, 18.29], [-0.0, 5.12, 18.87], [1.9, 0.9, 19.44], [0.0, 2.7, 20.07], [1.9, 4.51, 20.7], [0.0, 0.3, 21.28], [-0.0, 9.31, 2.25], [1.9, 7.5, 2.84], [0.0, 11.7, 3.47], [1.9, 9.89, 4.09], [-0.01, 8.09, 4.67], [1.89, 6.3, 5.24], [0.01, 10.49, 5.86], [1.92, 8.67, 6.46], [-0.02, 6.89, 7.05], [1.92, 11.1, 7.64], [0.04, 9.26, 8.2], [1.9, 7.45, 8.88], [0.01, 11.7, 9.42], [1.89, 9.83, 9.96], [0.02, 8.05, 10.77], [1.9, 6.15, 11.19], [1.88, 9.24, 12.35], [-0.0, 11.16, 12.86], [1.88, 6.94, 13.56], [0.02, 8.74, 14.1], [1.91, 10.54, 14.64], [-0.02, 6.34, 15.28], [1.9, 8.15, 15.91], [0.0, 9.94, 16.48], [1.9, 11.73, 17.05], [-0.01, 7.53, 17.67], [1.9, 9.34, 18.3], [-0.0, 11.12, 18.87], [1.89, 6.91, 19.45], [-0.0, 8.71, 20.07], [1.9, 10.52, 20.7], [-0.0, 6.31, 21.28], [3.8, 9.3, 2.25], [5.71, 7.5, 2.84], [3.8, 11.7, 3.47], [5.7, 9.89, 4.09], [3.8, 8.09, 4.64], [5.71, 6.3, 5.24], [3.8, 10.5, 5.86], [5.68, 8.67, 6.46], [3.8, 6.89, 7.02], [5.67, 11.1, 7.64], [3.8, 9.27, 8.26], [5.69, 7.45, 8.88], [3.8, 11.67, 9.52], [5.7, 9.83, 9.96], [3.8, 8.09, 10.78], [5.7, 6.15, 11.19], [5.72, 9.24, 12.35], [3.8, 11.08, 12.8], [5.71, 6.94, 13.56], [3.8, 8.73, 14.04], [5.69, 10.54, 14.64], [3.8, 6.36, 15.33], [5.7, 8.15, 15.91], [3.8, 9.94, 16.47], [5.69, 11.73, 17.05], [3.8, 7.54, 17.69], [5.7, 9.34, 18.3], [3.8, 11.12, 18.87], [5.7, 6.91, 19.45], [3.8, 8.71, 20.07], [5.7, 10.52, 20.7], [3.8, 6.31, 21.29], [-3.8, 7.51, 11.64], [-3.8, 9.85, 10.98]], "top_of_the_easiest_route_A": [[-1.9, 8.8, 0.58], [-3.8, 6.89, 0.99], [-1.9, 11.11, 1.77], [-1.9, 8.11, 21.77], [-3.8, 9.9, 22.55], [-1.9, 11.8, 22.96], [1.9, 2.79, 0.58], [0.0, 0.88, 0.99], [1.9, 5.11, 1.77], [1.9, 2.1, 21.77], [0.0, 3.89, 22.55], [1.9, 5.79, 22.96], [1.9, 8.8, 0.58], [0.0, 6.89, 0.99], [1.9, 11.11, 1.77], [1.9, 8.11, 21.77], [0.0, 9.9, 22.55], [1.9, 11.8, 22.96], [5.7, 8.8, 0.58], [3.8, 6.89, 0.99], [5.7, 11.11, 1.77], [5.7, 8.11, 21.77], [3.8, 9.9, 22.55], [5.7, 11.8, 22.96], [-3.8, 9.31, 2.26], [-1.9, 7.51, 2.84], [-3.8, 11.71, 3.47], [-1.89, 9.9, 4.1], [-3.8, 8.1, 4.68], [-1.91, 6.32, 5.25], [-3.8, 10.53, 5.86], [-1.9, 8.71, 6.48], [-3.81, 6.92, 7.11], [-1.89, 11.14, 7.61], [-3.78, 9.33, 8.21], [-1.96, 7.51, 8.91], [-3.8, 11.83, 9.39], [-1.74, 9.9, 9.91], [-3.78, 7.45, 11.77], [-1.76, 6.09, 11.19], [-1.89, 9.28, 12.33], [-3.86, 11.15, 12.84], [-1.89, 6.91, 13.53], [-3.78, 8.73, 14.13], [-1.92, 10.52, 14.66], [-3.8, 6.29, 15.28], [-1.9, 8.11, 15.91], [-3.81, 9.91, 16.51], [-1.91, 11.69, 17.08], [-3.81, 7.5, 17.67], [-1.9, 9.3, 18.3], [-3.81, 11.11, 18.89], [-1.91, 6.89, 19.45], [-3.81, 8.7, 20.07], [-1.9, 10.51, 20.7], [-3.8, 6.3, 21.28], [0.0, 3.3, 2.26], [1.9, 1.5, 2.85], [-0.0, 5.7, 3.48], [1.9, 3.89, 4.1], [0.01, 2.1, 4.67], [1.91, 0.3, 5.26], [-0.0, 4.51, 5.86], [1.91, 2.7, 6.51], [0.02, 0.9, 7.08], [1.89, 5.07, 7.69], [-0.03, 3.29, 8.16], [1.93, 1.58, 9.04], [-0.02, 5.86, 9.38], [3.5, 3.65, 10.69], [1.07, 3.89, 10.31], [1.83, -0.0, 11.2], [1.88, 3.19, 12.53], [0.03, 5.07, 12.78], [1.89, 0.85, 13.56], [-0.06, 2.69, 14.09], [1.88, 4.5, 14.72], [-0.02, 0.29, 15.27], [1.89, 2.09, 15.9], [-0.02, 3.9, 16.49], [1.9, 5.7, 17.07], [-0.01, 1.49, 17.67], [1.89, 3.3, 18.3], [-0.01, 5.1, 18.87], [1.89, 0.88, 19.44], [-0.0, 2.69, 20.07], [1.9, 4.5, 20.7], [0.0, 0.29, 21.28], [0.0, 9.32, 2.25], [1.9, 7.51, 2.85], [0.01, 11.71, 3.47], [1.9, 9.9, 4.09], [-0.0, 8.12, 4.66], [1.9, 6.32, 5.26], [0.02, 10.53, 5.87], [1.93, 8.72, 6.46], [-0.0, 6.92, 7.03], [1.92, 11.15, 7.68], [0.03, 9.3, 8.22], [1.92, 7.5, 8.85], [0.01, 11.72, 9.46], [1.92, 9.84, 9.96], [-0.03, 8.14, 10.74], [1.89, 6.27, 11.2], [1.89, 9.1, 12.36], [-0.01, 11.11, 12.83], [-0.08, 1.8, 11.24], [-0.02, 8.71, 14.07], [1.89, 10.46, 14.64], [-0.02, 6.3, 15.25], [1.89, 8.09, 15.9], [-0.0, 9.9, 16.47], [1.89, 11.7, 17.04], [-0.0, 7.5, 17.67], [1.89, 9.32, 18.3], [-0.01, 11.1, 18.86], [1.89, 6.89, 19.45], [-0.0, 8.7, 20.07], [1.9, 10.51, 20.69], [-0.0, 6.3, 21.29], [3.8, 9.31, 2.25], [5.7, 7.51, 2.84], [3.8, 11.71, 3.47], [5.7, 9.9, 4.09], [3.81, 8.11, 4.64], [5.72, 6.32, 5.24], [3.8, 10.52, 5.88], [5.68, 8.7, 6.47], [3.81, 6.92, 7.03], [5.69, 11.13, 7.64], [3.83, 9.3, 8.27], [5.77, 7.49, 8.94], [3.82, 11.7, 9.52], [5.77, 9.87, 9.98], [3.85, 8.12, 10.74], [5.6, 6.08, 11.19], [5.64, 9.25, 12.37], [3.76, 11.03, 12.81], [5.67, 6.9, 13.54], [3.78, 8.68, 14.08], [5.7, 10.52, 14.66], [3.79, 6.3, 15.28], [5.68, 8.1, 15.91], [3.79, 9.9, 16.47], [5.68, 11.7, 17.07], [3.78, 7.51, 17.68], [5.69, 9.31, 18.3], [3.8, 11.1, 18.86], [5.69, 6.89, 19.45], [3.79, 8.7, 20.07], [5.7, 10.51, 20.7], [3.8, 6.31, 21.29], [1.87, 6.88, 13.58]]}, "run_times": ["search for forms and paths on the learned potential PET-MAD, 24 runs (107 to 153 atoms): 2 to 953 s each on 8 vCPUs (AMD EPYC, Intel Xeon).", "search for forms and paths on the learned potential PET-MAD, 3 runs (151 to 153 atoms): 56 to 6,276 s each on 16 vCPUs (AMD EPYC, Intel Xeon).", "r²SCAN relaxations of forms, paths and saddles in the DFT code, 67 runs (107 to 153 atoms): 201 to 8,568 s each on 8 vCPUs (AMD EPYC, Intel Xeon).", "r²SCAN single point, with a search for lower electronic states, in the DFT code, 25 runs (107 to 153 atoms): 33 to 67 s each on one H100.", "PBEsol stresses of the perfect crystal, for its lattice, in the DFT code (1 atoms): 6 s on 16 vCPUs (AMD EPYC).", "PBEsol single point, with a search for lower electronic states, in the DFT code, 11 runs (151 to 153 atoms): 23 to 35 s each on one H100.", "RPBE stresses of the perfect crystal, for its lattice, in the DFT code (1 atoms): 5 s on 16 vCPUs (AMD EPYC).", "RPBE single point, with a search for lower electronic states, in the DFT code, 11 runs (151 to 153 atoms): 25 to 35 s each on one H100.", "r²SCAN relaxations of forms, paths and saddles in the DFT code, 13 runs (153 atoms): 13 to 45 s each on one H100.", "force constants on the learned potential PET-MAD, from which DFT's optimiser starts, 10 runs (153 atoms): 40 to 105 s each on 8 vCPUs (AMD EPYC, Intel Xeon).", "r²SCAN single point, with a search for lower electronic states, in the DFT code (153 atoms): 1,146 s on 16 vCPUs (Intel Xeon).", "r²SCAN single point, with a search for lower electronic states, in the DFT code, 2 runs (108 to 152 atoms): 39 to 40 s each on one H200.", "PBEsol single point, with a search for lower electronic states, in the DFT code (152 atoms): 24 s on one H200.", "RPBE single point, with a search for lower electronic states, in the DFT code (152 atoms): 23 s on one H200.", "PBEsol single point, with a search for lower electronic states, in the DFT code, 4 runs (107 to 108 atoms): 139 to 449 s each on 8 vCPUs (AMD EPYC, AMD EPYC 9755, Intel Xeon).", "RPBE single point, with a search for lower electronic states, in the DFT code, 4 runs (107 to 108 atoms): 259 to 622 s each on 8 vCPUs (AMD EPYC, Intel Xeon)."]}